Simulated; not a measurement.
{"formula": "CaThB8", "space_group": "Cmmm", "property": "plasma frequency and Fermi velocity", "method": {"name": "r²SCAN", "program": "The DFT code and BoltzTraP2 26.3.1", "known_error": "In our tests on 28 metals, its plasma frequencies missed the measured ones by 13% in the median and were mostly too high, most of all in the magnets Fe and FeSn, at 1.7 and 2.6 times the measured."}, "notes": ["BoltzTraP2 interpolated the bands from 2896 irreducible k-points. The sums over the Fermi surface are at 300 K, without spin–orbit coupling. The plasma frequency is Drude's, unscreened. All electrons are taken to have one mean free path λ, which isn't calculated. Correlations that make electrons heavier are left out."], "values": {"plasma_frequency_eV": 3.37, "rms_fermi_velocity_1e5_m_per_s": 5.34, "resistivity_times_mean_free_path_1e-16_ohm_m2": 24.6, "lowest_plasma_frequency_eV": 2.78, "highest_plasma_frequency_eV": 4.3, "resistivity_times_mean_free_path_along_best_axis_1e-16_ohm_m2": 15.7, "resistivity_times_mean_free_path_along_worst_axis_1e-16_ohm_m2": 35.0}, "structure": {"cell": {"a": 10.082, "b": 10.282, "c": 4.095}, "sites": [["Ca", "4i", 0, 0.1804, 0], ["Th", "4g", 0.3144, 0, 0], ["B", "4h", 0.0894, 0, 0.5], ["B", "4j", 0, 0.413, 0.5], ["B", "8m", 0.25, 0.25, 0.204], ["B", "8q", 0.143, 0.3175, 0.5], ["B", "8q", 0.1808, 0.1437, 0.5]], "relaxed_in": "r²SCAN", "starting_structure": "a guess, made by putting other elements into another crystal's structure, and relaxing or resizing it with learned potentials"}, "ground_state": {"method": "r²SCAN", "program": "dft", "energy_above_hull_meV_per_atom": 0, "magnetic_order": "none"}, "notes_on_the_results": {"notes": ["The plasma frequency is 4.30 eV along c, 2.82 along a and 2.78 along b, with a root mean square of 3.37. On their own k-mesh, these sums have 0.16 states per eV and atom at the Fermi level.", "The resistivity times λ is 15.7 × 10⁻¹⁶ Ω m² along c, 33.4 along b and 35.0 along a, with a harmonic mean of 24.6."]}, "run_times": {"this_property": ["r²SCAN single point with band energies, 10 runs (20 atoms, 216 k-points): from 8 s (bands at 72 k-points) to 93 s (bands at 1,092 k-points) on 16 vCPUs (Intel Xeon), summing to 5.0 min.", "BoltzTraP2, band interpolation and Boltzmann transport, 5 runs (20 atoms, 5 bands): from 3 s (425 irreducible k-points) to 48 s (2,896 irreducible k-points) on 4 vCPUs (AMD EPYC), summing to 67 s.", "Together these used 84 vCPU-minutes."]}}